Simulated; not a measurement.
{"formula": "Pa2CmO6", "space_group": "P-3m1", "property": "plasma frequency and Fermi velocity", "method": {"name": "r²SCAN", "program": "The DFT code and BoltzTraP2 26.3.1", "known_error": "In our tests on 28 metals, its plasma frequencies missed the measured ones by 13% in the median and were mostly too high, most of all in the magnets Fe and FeSn, at 1.7 and 2.6 times the measured."}, "notes": ["BoltzTraP2 interpolated the bands from 604 irreducible k-points. The sums over the Fermi surface are at 300 K, without spin–orbit coupling, averaged over magnetic domains. The plasma frequency is Drude's, unscreened. All electrons are taken to have one mean free path λ, which isn't calculated. Correlations that make electrons heavier are left out.", "In reality an actinide's 5f bands are much changed by spin–orbit coupling and by correlation, which are left out, so these figures are only a rough guide wherever those bands reach the Fermi level.", "These are the figures of the magnetic order that is given, and can change much with that order.", "The remaining notes are on the crystal's structure and ground state.", "Nearly all the compounds of Cm from which the hull is built are copies of like elements' compounds, so a missing competing phase is likelier than usual.", "Few compounds of Pa have been made, so a missing competing phase is likelier than usual.", "A partly filled 5f shell has several states in r²SCAN, and a calculation can end in one that is up to 0.1 eV per atom above the lowest, with another gap and another ranking of the magnetic orders.", "r²SCAN can give a metal moments that are too large, or that the real one lacks, and can choose the wrong order."], "caution": "Some of these results are doubtful; see the notes after them.", "values": {"plasma_frequency_eV": 1.19, "rms_fermi_velocity_1e5_m_per_s": 1.55, "resistivity_times_mean_free_path_1e-16_ohm_m2": 56.5, "lowest_plasma_frequency_eV": 0.15, "highest_plasma_frequency_eV": 1.46, "resistivity_times_mean_free_path_along_best_axis_1e-16_ohm_m2": 38.0, "resistivity_times_mean_free_path_along_worst_axis_1e-16_ohm_m2": null, "spin_polarisation_of_current_percent": 100}, "structure": {"cell": {"a": 3.89, "c": 9.399}, "sites": [["Pa", "2d", "1/3", "2/3", 0.3317], ["Cm", "1a", 0, 0, 0], ["O", "2c", 0, 0, 0.2664], ["O", "2d", "1/3", "2/3", 0.0996], ["O", "2d", "1/3", "2/3", 0.5816]], "relaxed_in": "r²SCAN", "starting_structure": "a guess, made by putting other elements into another crystal's structure, with its cell estimated from like compounds, by learned potentials and a fit to DFT's volumes"}, "ground_state": {"method": "r²SCAN", "program": "dft", "energy_above_hull_meV_per_atom": 6, "magnetic_order": "ferrimagnetic"}, "notes_on_the_results": {"notes": ["The plasma frequency is 1.46 eV in the ab plane and 0.15 along c, with a root mean square of 1.19.", "The resistivity times λ is 38.0 × 10⁻¹⁶ Ω m² in the ab plane and 2600 along c, with a harmonic mean of 56.5. A product of over 999 isn't given as a value, since it is only rough, and the k-mesh's noise can make it far too low.", "The mean plasma frequency is 1.19 eV for the majority spin and 0.00 eV for the minority spin, which add in squares. In these sums the two spins have 0.31 and 0.00 states per eV and atom. With one relaxation time, the current's spin polarisation is 100%, in favour of the majority spin.", "A plasma frequency under 0.2 eV may be mostly the k-mesh's noise.", "The remaining notes are on the crystal's structure and ground state.", "The ground state's moments on protactinium are the spins alone, without the orbital moments that spin–orbit coupling brings. The real moments on protactinium, and their order, may be quite different, or they may vanish.", "A distortion to a lower symmetry strains the crystal by up to 0.5% and shifts atoms by up to 0.01 Å, which is averaged out in the structure that is given.", "r²SCAN puts the filled 5f levels of protactinium too high and the empty ones too low, which can close a gap, and then makes its magnetic order unreliable. Such salts are usually insulators, so the real crystal may well have a gap.", "Spin–orbit coupling takes the ground state's density of states at the Fermi level from 0.32 to 0.48 per eV per atom."]}, "run_times": {"this_property": ["r²SCAN single point with band energies, 5 runs (18 atoms, 486 k-points, spin-polarised): from 4.7 min (bands at 91 k-points) to 9.8 min (bands at 320 k-points) on 16 vCPUs (Intel Xeon), summing to 34 min.", "BoltzTraP2, band interpolation and Boltzmann transport, 3 runs (18 atoms, 12 bands): from 4 s (233 irreducible k-points) to 6 s (604 irreducible k-points) on 4 vCPUs (AMD EPYC), summing to 15 s.", "Together these used 9.0 vCPU-hours."]}}